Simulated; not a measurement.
{"formula": "Ti3Mn5B2", "space_group": "P4/mbm", "property": "orbital make-up of the electronic states", "method": {"name": "r²SCAN, with Löwdin's projections of the states", "program": "our DFT code", "known_error": "In our tests on 61 crystals, our DFT code and VASP agreed within 0.05 eV on a centre and 1 point on a share nine times in ten, but another choice of orbitals often changes a share by 10 to 60% of itself, and typically moves a centre by 0.1 eV, or by 0.3 for an early metal's d and 0.7 for a metal's p."}, "notes": ["Our DFT code projects the states on free atoms' orbitals, made orthogonal by Löwdin's method, and our own script averages over energy, so counts and shares are approximate.", "A shell's centre is the mean energy of the middle 80% of its filled states, over all its element's atoms, and its marks are the means around their 10% and 90% points. Its count includes its share of the bonds, so a formally empty shell has one too.", "Energies are from the Fermi level, and states are counted down to −12 eV, or −17 for Ti 3d and B 2p. A shell may have gaps between its marks, so its centre is a mean and needn't be a level. Weight in a distant band can pull a mark far out, and the centre too.", "Densities of states are of both spins, and are converged to about 5%, except beside narrow peaks and in dips. Those at the Fermi level are averaged over about 0.1 eV, so beside a steep edge they take in its tail.", "The rest of the states lies in shells that aren't named, such as most elements' outer s, or in no orbital, as between the atoms. Most metals' empty p shells aren't projected on, so their neighbours' counts and shares take in part of that weight.", "The remaining notes are on the crystal's structure and ground state.", "r²SCAN can give a metal moments that are too large, or that the real one lacks, and can choose the wrong order."], "values": {"filled_shells": {"Ti 3d": {"electrons_per_atom": 2.9, "centre_eV": -1.82, "lower_mark_eV": -4.0, "upper_mark_eV": -0.5}, "Mn 3d": {"electrons_per_atom": 5.8, "centre_eV": -2.35, "lower_mark_eV": -4.3, "upper_mark_eV": -0.8}, "B 2p": {"electrons_per_atom": 2.8, "centre_eV": -3.78, "lower_mark_eV": -5.7, "upper_mark_eV": -1.4}}, "states_at_the_fermi_level_per_eV_per_atom": 0.43, "mean_states_per_eV_per_atom_in_ranges_from_the_fermi_level": {"−1.5 to 0 eV": 0.86, "−0.3 to 0 eV": 0.48, "0 to 0.3 eV": 0.51, "0 to 1.5 eV": 0.8}, "shares_at_the_fermi_level_percent": {"Mn 3d": 58, "Ti 3d": 29, "B 2p": 4, "the rest": 9}, "states_at_the_fermi_level_per_eV_per_atom_of_its_element": {"Ti 3d": 0.42, "Mn 3d": 0.5, "B 2p": 0.084}}, "structure": {"cell": {"a": 8.762, "c": 3.094}, "sites": [["Ti", "2a", 0, 0, 0], ["Ti", "4g", 0.1718, 0.6718, 0], ["Mn", "2c", 0, 0.5, 0.5], ["Mn", "8j", 0.0701, 0.2195, 0.5], ["B", "4g", 0.3793, 0.8793, 0]], "relaxed_in": "r²SCAN", "starting_structure": "a guess, made by putting other elements into another crystal's structure, and relaxing or resizing it with learned potentials"}, "ground_state": {"method": "r²SCAN", "program": "our DFT code", "energy_above_hull_meV_per_atom": 77, "magnetic_order": "ferrimagnetic"}, "notes_on_the_results": {"notes": ["Within 1.5 eV of the Fermi level the density of states, per eV and atom and averaged over about 0.1 eV, is highest (1.22) at the lower end of that range. Within 1.5 eV of the Fermi level it is lowest (0.42) at −0.05 eV."]}, "run_times": {"this_property": ["Our DFT code, r²SCAN single point with density of states (20 atoms, 176 k-points, 1,344-point k-mesh for the density of states, spin-polarised): 2.6 min on 16 vCPUs (Intel Xeon)."]}}